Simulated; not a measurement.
{"property": "binding of a point defect to a dislocation", "host": "Au", "host_structure": "fcc", "dislocation": "1/2⟨110⟩ edge dislocation", "burgers_vector": "1/2⟨110⟩, 2.89 Å long", "line": "⟨112⟩", "glide_plane": "{111}", "defect": "Ag in place of Au", "series": ["Substitutes for Au, and its vacancy, at the 1/2⟨110⟩ edge dislocation in Au, by defect", "Ag in place of Au at the dislocations of Au, by dislocation", "Substitutional Ag at the 1/2⟨110⟩ edge dislocation in fcc elements, by host"], "definition": "The defect's energy in the perfect crystal less that at its best place found at the core, each over the same cell without it, so that a positive value means attraction. The defect is defined by the atoms added and removed, and may take any shape.", "cell": "A periodic cell of 744 atoms, 10.0 Å long along the line, has two straight dislocations of opposite sign. Each lies 26 Å from the nearest other, and the cell was strained to cancel its mean normal stresses across the line, which leaves shear stresses of up to 0.5 GPa. Like dislocations repeat every 45 Å on a glide plane, which makes a split or spread core narrower than a lone one. One dislocation takes the defect.", "method": "Plane-wave PAW DFT in our DFT code, at 0 K, with no vibrations or spin–orbit coupling. Every run has a cutoff of 330 eV (the middle of its fade, and below the program's default for many elements), with our DFT code's larger frozen core for Au, and Gaussian smearing of 0.25 eV. PBEsol relaxed the structures, at its own lattice. The values in r²SCAN and RPBE are single points on those, scaled to each one's own volume. Each supercell's energy follows our DFT code's search for lower electronic states, magnetic ones included. The reference is a perfect supercell of 288 atoms with the same length along the line. Forces are under 0.02 eV/Å, with the atoms over 12 Å across the line from the defect held, on a 1×1×2 k-mesh that is shifted by a quarter step. Half-shifted meshes of 2×2×6 and 3×3×6 in the two cells, run from the same moments with no new search, change PBEsol's binding by +0.00 eV, which is added to each method's value. They also decide between places within 0.08 eV.", "search": "At the core the learned potential PET-MAD made 38 relaxations, from unlike sites and from random leaps. DFT relaxed 6 structures: the lowest of those and some sites picked for their strain or bonding. The perfect crystal was searched likewise, with 1 in DFT.", "known_errors": "This kind of calculation narrowly missed its check against measurements. r²SCAN gave 9 of 13 bindings within a factor of 1.5 (median error 18%), while H in Al, N in Fe, O in Ta and Ag in Al were 36 to 70% too weak. Differences between like cases had 13 of 16 signs right, but a median error of 53%, where 50% was allowed. That covers only the hosts Al, Fe, Ni, Cu, Ag, Ta and W. In a test with embedded-atom potentials, this cell bound a vacancy 16% more strongly in Al and 26% more strongly in Cu than a cell over twice as wide. In 5 DFT repeats, a line at least half as long again changed the binding by 0.015 eV (3%) on average. In 11 random cases, a search twice as wide and from another seed changed none by over 0.03 eV (3%). On nine bindings in Al, Cu, Mo and W, eight of them in smaller cells, r²SCAN in VASP differed by 0.012 eV (2%) on average, and by at most 0.035 eV (9%). On 27 in Al, Nb and Ta it differed by 0.029 eV (4%) on average, and most for Fe, whose moments differed too: by 0.12 eV (14%) in Ta, and by 0.23 eV in Nb, where our DFT code found no binding. In 58 tests of r²SCAN, PBEsol and RPBE on small cells, these settings gave forces within 0.5% of those at 600 eV with the default cores.", "doubts": ["Some of these results are doubtful; see the notes after them."], "binding_energy_eV": {"PBEsol": 0.01, "r²SCAN": 0.02, "RPBE": 0.02}, "agreement": "At least one is within 0.03 eV of zero, so the sign is unsure. They span 0.01 eV, or 60% of their mean size.", "by_place": {"about": "PBEsol's binding at each unlike place that it relaxed, on the relaxations' mesh, plus the finer meshes' change of the best place's binding. So the other rows can be 0.1 eV off.", "columns": ["x from the core's middle (Å)", "y", "the clean site's volume (% over the crystal's)", "nearest atoms", "binding (eV)"], "rows": [[0.0, 1.5, 4.0, "12 Au at 2.82–3.09 Å", 0.01], [-1.6, 1.5, 4.3, "12 Au at 2.81–3.10 Å", 0.01], [-4.7, 1.5, 5.3, "13 Au at 2.80–3.42 Å", 0.0], [15.3, -0.4, 0.0, "12 Au at 2.85–2.90 Å", 0.0, "between the dislocations"], [-4.2, -0.9, -1.4, "12 Au at 2.75–3.42 Å", -0.05], [-5.5, -0.8, -1.3, "11 Au at 2.75–2.93 Å", -0.05]]}, "structures_in_PBEsol": {"about": "Of the main states. Atoms are given in Å from the guest, with z along the line, and at the core y normal to {111}. The crystal's nearest neighbours are 2.89 Å apart. A Löwdin charge depends on its basis, and suits only a comparison of the two places.", "clean_core": {"atoms_unlike_the_crystal's_by_common_neighbour_analysis_in_5.00_ang_of_line": {"hcp": 10, "other": 9}}, "at_the_core": {"ang_from_the_core's_middle": 1.5, "side": "away from the extra half-plane (stretched)", "clean_site's_Voronoi_volume_percent_over_the_crystal's": 4.0, "nearest_atoms": "12 Au at 2.82–3.09 Å", "ang_off_its_site": 0.01, "host_atoms_that_moved_over_0.3_bonds": 0, "Lowdin_charge_e": 0.3, "moment_added_to_the_cell_muB": 0.0, "atoms": ["Ag 0.00 0.00 0.00", "Au 0.00 -2.35 -1.55", "Au 1.53 2.26 0.70", "Au -1.53 2.27 0.70", "Au 0.00 2.26 -1.79", "Au -1.38 -2.36 0.97", "Au 1.38 -2.36 0.97", "Au -1.55 0.01 2.49", "Au 1.55 0.00 2.49", "Au 1.54 0.00 -2.51", "Au -1.54 0.01 -2.52", "Au 3.08 0.01 -0.04", "Au -3.09 0.02 -0.04", "Au 0.00 2.26 3.20", "Au -2.75 -2.37 -1.47", "Au 2.75 -2.38 -1.48", "Au 0.00 -2.35 3.45", "Au 3.07 2.26 -1.81", "Au -3.07 2.27 -1.82"]}, "in_the_perfect_crystal": {"nearest_atoms": "12 Au at 2.88 Å", "ang_off_its_site": 0.0, "host_atoms_that_moved_over_0.3_bonds": 0, "Lowdin_charge_e": 0.3, "moment_added_to_the_cell_muB": 0.0, "atoms": ["Ag 0.00 0.00 0.00", "Au -1.44 2.35 0.83", "Au 1.44 -2.35 -0.83", "Au 1.44 2.35 0.83", "Au 1.44 0.00 -2.50", "Au -2.88 0.00 0.00", "Au -1.44 0.00 2.50", "Au -1.44 0.00 -2.50", "Au -1.44 -2.35 -0.83", "Au 1.44 0.00 2.50", "Au 2.88 0.00 0.00", "Au 0.00 -2.35 1.67", "Au 0.00 2.35 -1.67", "Au 2.88 -2.35 1.66", "Au 0.00 2.35 3.33", "Au -2.88 -2.35 1.66", "Au 2.88 2.35 -1.66", "Au -2.88 2.35 -1.67", "Au 0.00 -2.35 -3.33"]}}, "notes_on_the_results": {"doubts": ["The defect is hardly bound or is repelled, so the value is only that of the best place tried, 2 Å from the core's middle, and would tend to zero farther out."]}, "run_times": ["PBEsol relaxation of the host alone in the dipole's cell, with a search for lower electronic states, in our DFT code (744 atoms): 308 s on one H100.", "a search of a defect's sites and shapes, with the learned potential PET-MAD, 2 runs (288 to 744 atoms): 163 to 184 s each on 16 vCPUs (AMD EPYC).", "PBEsol relaxation of the defect in the dipole's cell, with a search for lower electronic states, in our DFT code, 6 runs (744 atoms): 226 to 260 s each on one H100.", "PBEsol single point of the host alone in the dipole's cell, on a finer mesh, in our DFT code (744 atoms): 249 s on one H100.", "PBEsol single point of the defect in the dipole's cell, on a finer mesh, in our DFT code, 3 runs (744 atoms): 148 to 250 s each on one H100.", "r²SCAN single point of the defect in the dipole's cell, with a search for lower electronic states, in our DFT code (744 atoms): 330 s on one H100.", "r²SCAN single point of the host alone in the dipole's cell, with a search for lower electronic states, in our DFT code (744 atoms): 338 s on one H100.", "RPBE single point of the defect in the dipole's cell, with a search for lower electronic states, in our DFT code (744 atoms): 204 s on one H100.", "RPBE single point of the host alone in the dipole's cell, with a search for lower electronic states, in our DFT code (744 atoms): 200 s on one H100.", "PBEsol relaxation of the host alone in the perfect supercell, with a search for lower electronic states, in our DFT code (288 atoms): 30 s on one H100.", "PBEsol relaxation of the defect in the perfect supercell, with a search for lower electronic states, in our DFT code (288 atoms): 37 s on one H100.", "PBEsol single point of the host alone in the perfect supercell, on a finer mesh, in our DFT code (288 atoms): 30 s on one H100.", "PBEsol single point of the defect in the perfect supercell, on a finer mesh, in our DFT code (288 atoms): 31 s on one H100.", "r²SCAN single point of the defect in the perfect supercell, with a search for lower electronic states, in our DFT code (288 atoms): 44 s on one H100.", "r²SCAN single point of the host alone in the perfect supercell, with a search for lower electronic states, in our DFT code (288 atoms): 42 s on one H100.", "RPBE single point of the defect in the perfect supercell, with a search for lower electronic states, in our DFT code (288 atoms): 30 s on one H100.", "RPBE single point of the host alone in the perfect supercell, with a search for lower electronic states, in our DFT code (288 atoms): 31 s on one H100."]}